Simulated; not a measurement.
{"series": "Reactions of Al(N(CH3)2)3 in the gas: exchange at Al–N(CH3)2", "what_changes": "the other molecule", "about": "These values are gathered from the members' own records, and the series may have further members that aren't given here. A pair of members is compared in the methods that have both. The methods disagree on it if two put it in opposite orders, each by more than any stated margin, and it's otherwise too close to tell if one is within that margin. Signs are counted likewise. A percentage is null where the mean size is within the margin. Agreement between methods doesn't show that they're right.", "quantities": [{"quantity": "the reaction's enthalpy at 298 K, in kJ/mol", "methods_and_checks": ["Single points in def2-TZVPD in PySCF, on ωB97X-D3(BJ) structures (or in a few cases ωB97X-V's) that the learned potential OrbMol-v2 proposed, with harmonic thermal terms. Each is one reaction of free molecules in the gas, which was listed by rule, and the pair may react faster in another way. Against measurements on small molecules, ωB97M-V missed three of our five marks. Its reaction enthalpies are off by 7 kJ/mol on average (8%) in 27 cases with no transition metal, which passed, and by 20 (24%) in 14 with one, which missed. Its 16 rates of abstraction are off threefold on average, which passed. Its 12 other rates are off twentyfold, and their changes between like cases by 106%, which missed. The worst are its only two of transition metals: Ti(NMe2)4 with NH3 is ten million times too slow, for no known reason, and Fe(CO)4 with H2, which changes spin, 20,000 times too fast. Its 20 activation energies are off by 7 kJ/mol (42%), which missed. In that order CCSD(T), which lacks that Ti case, is off by 6%, 16%, elevenfold, eightfold and 21%. Four more cases have no calculated rate. Nearly all the rates are of silanes and germanes, and none is of Mo, W, Ru, Rh or Ir, nor of an exchange between centres, a silylation, an addition to an oxo or a transfer of O."], "members": [{"member": "Al(N(CH3)2)3 + Al(CH3)3 → Al(N(CH3)2)2(CH3) + Al(N(CH3)2)(CH3)2", "note": "Its own record has doubts.", "ωB97M-V": -18.4, "PW6B95-D3(BJ)": -17.6, "PBE0-D3(BJ)": -18.5, "r²SCAN-D4": -19.1}, {"member": "Al(N(CH3)2)3 + AlH3 → AlH(N(CH3)2)2 + AlH2(N(CH3)2)", "note": "Its own record has doubts.", "ωB97M-V": -22.4, "PW6B95-D3(BJ)": -23.1, "PBE0-D3(BJ)": -24.4, "r²SCAN-D4": -25.5}, {"member": "Al(N(CH3)2)3 + BH3 → AlH(N(CH3)2)2 + BH2N(CH3)2", "note": "Its own record has doubts.", "ωB97M-V": -91.8, "PW6B95-D3(BJ)": -95.5, "PBE0-D3(BJ)": -97.4, "r²SCAN-D4": -93.5}, {"member": "Al(N(CH3)2)3 + CH3OH → Al(N(CH3)2)2(CH3O) + HN(CH3)2", "ωB97M-V": -47.8, "PW6B95-D3(BJ)": -47.8, "PBE0-D3(BJ)": -45.5, "r²SCAN-D4": -49.2}, {"member": "Al(N(CH3)2)3 + CH3SH → Al(N(CH3)2)2(CH3S) + HN(CH3)2", "note": "Its own record has doubts.", "ωB97M-V": -15.1, "PW6B95-D3(BJ)": -19.1, "PBE0-D3(BJ)": -22.4, "r²SCAN-D4": -18.1}, {"member": "Al(N(CH3)2)3 + HBr → Al(N(CH3)2)2Br + HN(CH3)2", "note": "Its own record has doubts.", "ωB97M-V": -79.8, "PW6B95-D3(BJ)": -81.6, "PBE0-D3(BJ)": -84.5, "r²SCAN-D4": -80.6}, {"member": "Al(N(CH3)2)3 + HCOOH → Al(N(CH3)2)2(HCOO) + HN(CH3)2", "ωB97M-V": -108.1, "PW6B95-D3(BJ)": -108.6, "PBE0-D3(BJ)": -104.9, "r²SCAN-D4": -109.6}, {"member": "Al(N(CH3)2)3 + HCl → Al(N(CH3)2)2Cl + HN(CH3)2", "note": "Its own record has doubts.", "ωB97M-V": -80.7, "PW6B95-D3(BJ)": -82.1, "PBE0-D3(BJ)": -83.7, "r²SCAN-D4": -82.5}, {"member": "Al(N(CH3)2)3 + HI → Al(N(CH3)2)2I + HN(CH3)2", "note": "Its own record has doubts.", "ωB97M-V": -67.1, "PW6B95-D3(BJ)": -70.7, "PBE0-D3(BJ)": -75.2, "r²SCAN-D4": -68.1}, {"member": "Al(N(CH3)2)3 + N2H4 → Al(N(CH3)2)2(NH2NH) + HN(CH3)2", "note": "Its own record has doubts.", "ωB97M-V": 2.5, "PW6B95-D3(BJ)": 1.4, "PBE0-D3(BJ)": 2.8, "r²SCAN-D4": -0.7}, {"member": "Al(N(CH3)2)3 + PH3 → Al(N(CH3)2)2(PH2) + HN(CH3)2", "ωB97M-V": 39.5, "PW6B95-D3(BJ)": 34.6, "PBE0-D3(BJ)": 26.4, "r²SCAN-D4": 34.9}, {"member": "Al(N(CH3)2)3 + Si2H6 → Al(N(CH3)2)2(SiH3) + SiH3N(CH3)2", "ωB97M-V": 27.2, "PW6B95-D3(BJ)": 26.7, "PBE0-D3(BJ)": 24.6, "r²SCAN-D4": 29.7}, {"member": "Al(N(CH3)2)3 + Si2H6 → AlH(N(CH3)2)2 + CH3N(CH3)SiH2SiH3", "ωB97M-V": 34.9, "PW6B95-D3(BJ)": 36.7, "PBE0-D3(BJ)": 34.3, "r²SCAN-D4": 39.1}, {"member": "Al(N(CH3)2)3 + SiH4 → Al(N(CH3)2)2(SiH3) + HN(CH3)2", "ωB97M-V": 80.4, "PW6B95-D3(BJ)": 71.4, "PBE0-D3(BJ)": 60.4, "r²SCAN-D4": 72.9}], "agreement": {"margin": 4.0, "all methods": {"on_each_member's_sign": {"agree": 13, "disagree": 0, "too_close_to_tell": 1}, "on_each_pair's_order": {"agree": 85, "disagree": 1, "too_close_to_tell": 5}}, "PW6B95-D3(BJ) against ωB97M-V": {"on_each_member's_sign": {"agree": 13, "disagree": 0, "too_close_to_tell": 1}, "on_each_pair's_order": {"agree": 86, "disagree": 0, "too_close_to_tell": 5}, "mean_difference": -2.04, "mean_absolute_difference_as_percent_of_the_mean_size": 4.7, "mean_absolute_difference_in_changes_between_members_as_percent_of_their_mean_size": 4.6}, "PBE0-D3(BJ) against ωB97M-V": {"on_each_member's_sign": {"agree": 13, "disagree": 0, "too_close_to_tell": 1}, "on_each_pair's_order": {"agree": 85, "disagree": 1, "too_close_to_tell": 5}, "mean_difference": -4.38, "mean_absolute_difference_as_percent_of_the_mean_size": 10.2, "mean_absolute_difference_in_changes_between_members_as_percent_of_their_mean_size": 10.3}, "r²SCAN-D4 against ωB97M-V": {"on_each_member's_sign": {"agree": 13, "disagree": 0, "too_close_to_tell": 1}, "on_each_pair's_order": {"agree": 87, "disagree": 1, "too_close_to_tell": 3}, "mean_difference": -1.69, "mean_absolute_difference_as_percent_of_the_mean_size": 5.2, "mean_absolute_difference_in_changes_between_members_as_percent_of_their_mean_size": 4.6}}}, {"quantity": "the enthalpy of the fastest path's highest saddle over the free reactants at 298 K, in kJ/mol", "methods_and_checks": ["Single points in def2-TZVPD in PySCF, on ωB97X-D3(BJ) structures (or in a few cases ωB97X-V's) that the learned potential OrbMol-v2 proposed, with harmonic thermal terms. Each is one reaction of free molecules in the gas, which was listed by rule, and the pair may react faster in another way. Against measurements on small molecules, ωB97M-V missed three of our five marks. Its reaction enthalpies are off by 7 kJ/mol on average (8%) in 27 cases with no transition metal, which passed, and by 20 (24%) in 14 with one, which missed. Its 16 rates of abstraction are off threefold on average, which passed. Its 12 other rates are off twentyfold, and their changes between like cases by 106%, which missed. The worst are its only two of transition metals: Ti(NMe2)4 with NH3 is ten million times too slow, for no known reason, and Fe(CO)4 with H2, which changes spin, 20,000 times too fast. Its 20 activation energies are off by 7 kJ/mol (42%), which missed. In that order CCSD(T), which lacks that Ti case, is off by 6%, 16%, elevenfold, eightfold and 21%. Four more cases have no calculated rate. Nearly all the rates are of silanes and germanes, and none is of Mo, W, Ru, Rh or Ir, nor of an exchange between centres, a silylation, an addition to an oxo or a transfer of O."], "members": [{"member": "Al(N(CH3)2)3 + CH3SH → Al(N(CH3)2)2(CH3S) + HN(CH3)2", "note": "Its own record has doubts.", "ωB97M-V": -12.8, "PW6B95-D3(BJ)": -17.1, "PBE0-D3(BJ)": -32.1, "r²SCAN-D4": -32.3}, {"member": "Al(N(CH3)2)3 + N2H4 → Al(N(CH3)2)2(NH2NH) + HN(CH3)2", "note": "Its own record has doubts.", "ωB97M-V": -24.4, "PW6B95-D3(BJ)": -20.4, "PBE0-D3(BJ)": -35.9, "r²SCAN-D4": -38.6}, {"member": "Al(N(CH3)2)3 + PH3 → Al(N(CH3)2)2(PH2) + HN(CH3)2", "ωB97M-V": 65.7, "PW6B95-D3(BJ)": 59.5, "PBE0-D3(BJ)": 41.8, "r²SCAN-D4": 42.4}, {"member": "Al(N(CH3)2)3 + Si2H6 → Al(N(CH3)2)2(SiH3) + SiH3N(CH3)2", "ωB97M-V": 50.3, "PW6B95-D3(BJ)": 39.9, "PBE0-D3(BJ)": 36.4, "r²SCAN-D4": 42.9}, {"member": "Al(N(CH3)2)3 + Si2H6 → AlH(N(CH3)2)2 + CH3N(CH3)SiH2SiH3", "ωB97M-V": 13.3, "PW6B95-D3(BJ)": 7.0, "PBE0-D3(BJ)": 4.6, "r²SCAN-D4": 11.6}, {"member": "Al(N(CH3)2)3 + SiH4 → Al(N(CH3)2)2(SiH3) + HN(CH3)2", "ωB97M-V": 109.6, "PW6B95-D3(BJ)": 99.5, "PBE0-D3(BJ)": 80.3, "r²SCAN-D4": 81.8}], "agreement": {"margin": 4.0, "all methods": {"on_each_member's_sign": {"agree": 6, "disagree": 0}, "on_each_pair's_order": {"agree": 13, "disagree": 0, "too_close_to_tell": 2}}, "PW6B95-D3(BJ) against ωB97M-V": {"on_each_member's_sign": {"agree": 6, "disagree": 0}, "on_each_pair's_order": {"agree": 14, "disagree": 0, "too_close_to_tell": 1}, "mean_difference": -5.55, "mean_absolute_difference_as_percent_of_the_mean_size": 15.0, "mean_absolute_difference_in_changes_between_members_as_percent_of_their_mean_size": 9.5}, "PBE0-D3(BJ) against ωB97M-V": {"on_each_member's_sign": {"agree": 6, "disagree": 0}, "on_each_pair's_order": {"agree": 14, "disagree": 0, "too_close_to_tell": 1}, "mean_difference": -17.8, "mean_absolute_difference_as_percent_of_the_mean_size": 38.6, "mean_absolute_difference_in_changes_between_members_as_percent_of_their_mean_size": 15.4}, "r²SCAN-D4 against ωB97M-V": {"on_each_member's_sign": {"agree": 6, "disagree": 0}, "on_each_pair's_order": {"agree": 14, "disagree": 0, "too_close_to_tell": 1}, "mean_difference": -15.7, "mean_absolute_difference_as_percent_of_the_mean_size": 34.0, "mean_absolute_difference_in_changes_between_members_as_percent_of_their_mean_size": 19.5}}}]}